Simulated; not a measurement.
{"subject": "a clean grain boundary", "material": "WSi2 (C11b)", "boundary": "(332)[1-10] symmetric tilt boundary", "method": "Plane-wave PAW DFT in our DFT code, at 0 K, without vibrations or spin–orbit coupling. The cell is a periodic bicrystal of 96 atoms, with two equivalent boundaries about 12 Å apart. r²SCAN relaxed its atoms (to 0.01 eV/Å, from a shaken start in place of the program's test for saddles) and its third vector, with the other two held at r²SCAN's bulk lattice. The boundary's energy is the bicrystal's excess over the perfect crystal, on the same k-points in the plane. The work of separation is the energy to part one boundary into two faces in the same repeat, so it has no plastic work and no larger reconstruction. The faces are as the cut leaves them, and may keep part of the boundary. r²SCAN relaxed the faces on a coarser mesh, and their energy is on the bicrystal's. The values in PBEsol and RPBE are single points on r²SCAN's structures, scaled evenly to each method's own bulk volume. The bicrystal's mesh has 60 k-points, a Gaussian smearing of 0.15 eV is extrapolated to none, and the smooth cutoff's middle is 450 eV in r²SCAN, 450 eV in PBEsol and 450 eV in RPBE. The search for lower electronic states was on for these energies.", "search": "Potentials only proposed the structures. 1,113 trials, many with annealing, varied the grains' slide and the boundary's number of atoms, in repeats of up to 2 coincidence cells, at the crystal's own composition. Most ran on the learned potential NEP89, and the learned potential PET-MAD ranked the best. The first two searches, which were independent, ended on the same energy. r²SCAN relaxed 5 candidates, and this is the lowest that ended soundly, or the simplest within 0.003 J/m² plus 0.7% of it. The cut is the weakest that the potential found among 88 flat and wavy ones.", "lab_check": "Our energies of conducting compounds' boundaries have no lab check, as we found no usable measurement.", "our_tests": "These are of samples from all our crystals. Of 62 boundaries searched again, about three times as long and from other seeds, 4 fell by 3 to 5% in energy and no other by over 1%. In 30, grains 1.7 times as thick changed the energy by 1.3% on average (at most 6.5%), and the excess volume by 0.03 Å (10% of its mean). Relaxing 13 again, with no symmetry and the program's own tolerances and test for saddles, left 12 within 0.5%, while one grain of the other transformed. On six, VASP's r²SCAN was within 3% of our DFT code's in the work of separation, and in the energy within 4%, or 0.003 J/m² for a twin of 0.02.", "doubts": ["Its work of separation is an upper bound, as a larger repeat or a further search may find a weaker cut."], "geometry": {"relation": "The upper grain is the lower one turned by 180° about the boundary's normal.", "disorientation_deg": 22, "lower_grain's_directions": {"x": "[1-10]", "y": "[11-3]"}, "r²SCAN_lattice_constants_A": [3.212, 3.212, 7.804], "in_series": ["symmetric tilt about [1-10], at 158° (the tilt angle, which is 0° on (001))", "twins by 180° about the boundary's normal"]}, "boundary_energy_J_m2": {"r²SCAN": 1.942, "PBEsol": 1.902, "RPBE": 1.717}, "work_of_separation_J_m2": {"r²SCAN": 3.11, "PBEsol": 3.49, "RPBE": 2.67}, "agreement": "The methods agree on the sign of the boundary's energy, and span 12% of r²SCAN's value. The methods agree on the sign of the work of separation, and span 26% of r²SCAN's value.", "r²SCAN_form": {"about": "A bond joins unlike atoms within 3.27 Å, so any between like atoms go uncounted. An atom is disturbed if its nearest shells, of twelve or more atoms, lie, as a root mean square, over a tenth of the shortest bond from their places in either grain. A hole's radius is the distance from its middle to the nearest nucleus. Counts are for one boundary.", "excess_volume_A3_per_A2": 0.28, "repeat_in_coincidence_cells": 1, "repeat's_area_A2": 54.2, "the_boundary's_plane_is": "no mirror or glide plane", "disturbed_atoms_per_nm2": 36.9, "net_bonds_missing_per_nm2": 9.2, "bonds_cut_in_separation_per_nm2": 16.6, "shortest_distances_A": {"bicrystal": {"Si–Si": 2.39, "Si–W": 2.39, "W–W": 3.11}, "bulk": {"Si–Si": 2.58, "Si–W": 2.61, "W–W": 3.21}}, "roomiest_hole's_radius_A": {"bicrystal": 2.15, "bulk": 1.74}}, "r²SCAN_sites": {"about": "The 12 most disturbed of the boundary's unlike sites, and then the bulk's.", "columns": ["element", "height_over_the_boundary_A", "in_each_repeat", "bonds", "shortest_bond_A", "mean_bond_A", "voronoi_volume_A3", "bader_charge_e"], "rows": [["Si", 0.54, 1, 4, 2.39, 2.48, 13.6, -0.11], ["Si", -0.5, 1, 4, 2.39, 2.52, 13.8, -0.07], ["Si", 0.35, 1, 5, 2.56, 2.74, 15.2, 0.01], ["W", 0.56, 1, 9, 2.51, 2.59, 13.9, 0.12], ["W", -0.55, 1, 9, 2.5, 2.58, 13.7, 0.08], ["Si", 1.08, 1, 4, 2.51, 2.6, 15.0, 0.01], ["W", 1.45, 1, 9, 2.39, 2.56, 13.4, 0.03], ["Si", -0.59, 1, 5, 2.54, 2.66, 14.2, -0.05], ["Si", -0.88, 1, 5, 2.5, 2.71, 15.3, -0.02], ["W", -2.06, 1, 9, 2.51, 2.59, 14.1, 0.12], ["W", -1.24, 1, 9, 2.41, 2.59, 14.3, 0.08], ["W", 1.9, 1, 10, 2.57, 2.69, 14.8, 0.19], ["W", "bulk", null, 10, 2.61, 2.61, 13.4, 0.1], ["Si", "bulk", null, 5, 2.61, 2.61, 13.4, -0.05]]}, "r²SCAN_other_forms": [{"repeat_in_coincidence_cells": 2, "boundary_energy_J_m2": 2.069, "excess_volume_A3_per_A2": 0.25}, {"repeat_in_coincidence_cells": 2, "boundary_energy_J_m2": 2.154, "excess_volume_A3_per_A2": 0.31}], "r²SCAN_structure": {"about": "The relaxed bicrystal, in Cartesian Å. One boundary lies at z = 12.17, and the other at about 0.", "cell": [[4.542, 0.0, 0.0], [0.0, 11.924, 0.0], [0.0, 0.0, 24.334]], "atoms": ["Si 4.05 0.37 0.35", "Si 3.95 2.98 0.54", "W 1.70 1.78 0.56", "Si 1.68 11.25 1.08", "W 3.95 9.99 1.45", "Si 1.68 8.70 1.58", "Si 3.91 7.36 1.67", "W 1.69 6.09 1.90", "Si 3.95 4.87 2.20", "Si 1.70 3.54 2.42", "W 3.96 2.29 2.83", "Si 1.70 1.00 3.00", "Si 3.97 11.67 3.28", "W 1.70 10.37 3.55", "Si 3.96 9.09 3.77", "Si 1.69 7.78 3.97", "W 3.96 6.53 4.22", "Si 1.68 5.27 4.44", "Si 3.96 3.98 4.70", "W 1.69 2.71 4.98", "Si 3.96 1.44 5.27", "Si 1.69 0.15 5.50", "W 3.96 10.79 5.74", "Si 1.69 9.52 5.98", "Si 3.96 8.22 6.24", "W 1.69 6.96 6.46", "Si 3.96 5.69 6.70", "Si 1.69 4.40 6.93", "W 3.96 3.14 7.20", "Si 1.69 1.87 7.48", "Si 3.95 0.58 7.72", "W 1.68 11.21 7.94", "Si 3.95 9.96 8.22", "Si 1.71 8.65 8.49", "W 3.98 7.38 8.70", "Si 1.71 6.11 8.96", "Si 3.97 4.84 9.20", "W 1.70 3.57 9.39", "Si 3.97 2.26 9.77", "Si 1.69 0.96 9.93", "W 3.97 11.61 10.11", "Si 1.66 10.42 10.47", "Si 3.95 9.07 10.64", "W 1.71 7.77 10.93", "Si 4.00 6.52 11.28", "Si 1.73 5.31 11.58", "W 3.98 4.04 11.61", "Si 1.73 2.73 11.67", "Si 0.50 11.55 12.51", "Si 0.59 8.95 12.71", "W 2.84 10.14 12.73", "Si 2.86 0.67 13.25", "W 0.59 1.94 13.61", "Si 2.86 3.22 13.75", "Si 0.63 4.56 13.83", "W 2.86 5.83 14.07", "Si 0.59 7.06 14.37", "Si 2.84 8.39 14.58", "W 0.58 9.64 15.00", "Si 2.85 10.92 15.17", "Si 0.57 0.25 15.45", "W 2.84 1.56 15.72", "Si 0.58 2.84 15.94", "Si 2.86 4.15 16.13", "W 0.58 5.39 16.39", "Si 2.86 6.66 16.60", "Si 0.58 7.94 16.87", "W 2.85 9.21 17.15", "Si 0.58 10.48 17.44", "Si 2.85 11.77 17.66", "W 0.58 1.13 17.91", "Si 2.85 2.41 18.15", "Si 0.58 3.71 18.40", "W 2.85 4.97 18.62", "Si 0.58 6.23 18.86", "Si 2.85 7.52 19.10", "W 0.58 8.78 19.37", "Si 2.85 10.06 19.64", "Si 0.59 11.34 19.88", "W 2.86 0.71 20.11", "Si 0.59 1.97 20.38", "Si 2.83 3.27 20.66", "W 0.56 4.54 20.87", "Si 2.83 5.81 21.13", "Si 0.58 7.08 21.37", "W 2.85 8.35 21.56", "Si 0.57 9.66 21.94", "Si 2.85 10.96 22.09", "W 0.57 0.32 22.27", "Si 2.89 1.50 22.64", "Si 0.59 2.85 22.80", "W 2.83 4.16 23.09", "Si 0.54 5.40 23.45", "Si 2.82 6.61 23.75", "W 0.56 7.88 23.78", "Si 2.81 9.20 23.83"]}, "run_times": ["search for the boundary's low forms, on the learned potential NEP89 (in LAMMPS) and the learned potential PET-MAD, 2 runs: 1,119 to 1,202 s each on 16 vCPUs (AMD EPYC).", "r²SCAN relaxation of the bulk, in our DFT code (3 atoms): 136 s on 16 vCPUs (AMD EPYC).", "r²SCAN relaxation of one form of the boundary, with single points of it and of the perfect crystal, in our DFT code, 3 runs (96 atoms): 250 to 371 s each on 16 vCPUs (AMD EPYC).", "r²SCAN relaxation of one form of the boundary, with single points of it and of the perfect crystal, in our DFT code, 2 runs (186 to 192 atoms): 334 to 356 s each on 32 vCPUs (AMD EPYC).", "r²SCAN single points of the bicrystal and the perfect crystal, in our DFT code (96 atoms): 538 s on 16 vCPUs (AMD EPYC).", "search for the weakest cut, on the learned potential PET-MAD (96 atoms): 127 s on 16 vCPUs (AMD EPYC).", "r²SCAN relaxation and single point of the cleaved cell, in our DFT code (96 atoms): 489 s on 32 vCPUs (AMD EPYC).", "PBEsol relaxation of the bulk, in our DFT code (3 atoms): 106 s on 16 vCPUs (AMD EPYC).", "PBEsol single points of the bicrystal and the perfect crystal, in our DFT code (96 atoms): 327 s on 16 vCPUs (AMD EPYC).", "PBEsol single point of the cleaved cell, in our DFT code (96 atoms): 293 s on 32 vCPUs (AMD EPYC).", "RPBE relaxation of the bulk, in our DFT code (3 atoms): 105 s on 16 vCPUs (AMD EPYC).", "RPBE single points of the bicrystal and the perfect crystal, in our DFT code (96 atoms): 352 s on 16 vCPUs (AMD EPYC).", "RPBE single point of the cleaved cell, in our DFT code (96 atoms): 201 s on 32 vCPUs (AMD EPYC).", "r²SCAN single points of the bicrystal and the perfect crystal, in our DFT code, 2 runs (186 to 192 atoms): 717 to 741 s each on 32 vCPUs (AMD EPYC, Intel Xeon)."]}